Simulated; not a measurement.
{"property": "local vibrational modes of a defect", "host": "SiGe, ordered as zinc blende (the real alloy is random)", "formula": "SiGe", "defect": "B on a site of Ge paired with an interstitial H", "symbol": "B_Ge–H_i", "charge": "0", "space_group_of_the_host": "F-43m", "series": ["Local modes of an interstitial H paired with another defect, in SiGe, ordered as zinc blende (the real alloy is random)", "Local modes of B_Ge–H_i in SiGe, ordered as zinc blende (the real alloy is random), by charge", "Local modes of B_Ge–H_i(0) across hosts"], "method": "Every value is calculated by DFT, and not measured, in the plane-wave PAW program VASP 6.6.1, and is in the meta-GGA r²SCAN unless it's under another method's name. The cell has 64 sites, on the lattice of r²SCAN in our DFT code, with a shifted 2×2×2 k-mesh, a cutoff of 500 eV and the PAW files B_GW, Ge_d, H_GW and Si. Each run began with a rough one in PBEsol. The form and spin that it starts from were the lowest at this charge in HSE06, in a search of many sites, shapes and spins in our DFT code, on an earlier build, in which this charge is stable for some Fermi levels. That leaves out states whose carrier spreads into the host's bands. Such a search misses a lower form in about 4% of cases. r²SCAN relaxed that start, and moved each light atom (H#1 and B#2) by ±0.02 Å along three axes. The other force constants began as the perfect supercell's in r²SCAN, with guessed springs for new bonds. Those that a local mode needs were then calculated, by further moves along it, until at least 95% of it lay along calculated moves. That analysis is by our own code. To compare methods, r²SCAN, the screened hybrid HSE06 and the GGAs PBEsol and RPBE were each set to relax the defect in a cell of 64 sites with one k-point, and to move it there along the highest of those modes, up to three (only the highest of a degenerate set), allowing for a small change in their shape. All keep that one lattice. Each method's own would change its values. A stretch's anharmonic levels solve Schrödinger's equation on r²SCAN's curve along that mode alone. That leaves out its coupling to bends, rotation and the neighbours' own motion, which matters most for H between two atoms or in a strong hydrogen bond. There is no dispersion term, spin–orbit coupling, temperature or zero-point expansion of the lattice.", "lab_check": "For modes of H, r²SCAN passed a check against 43 measured lines, mostly stretches, in Si, Ge, III–V and II–VI compounds and oxides. Taking the anharmonic fundamental where one is given, it was 3.3% off on average and 12% at worst, and its changes between defects in one host were 15% off, with the right sign in all 61 that were over 3%. Ten of those stretches have only a harmonic value, which was 5% too high on average. With the same anharmonic shifts, HSE06 was about 4% off (mostly too high), PBEsol 6% (mostly too low) and RPBE 3%. For modes of heavier atoms, r²SCAN passed a check against 45 measured lines in semiconductors, with none in an oxide. It found no mode for one. Its harmonic values of the rest were 2.0% off on average and 9% at worst, and its changes between defects in one host were 8% off, with the right sign in 269 of the 270 that were over 3%. HSE06 was about 2% off, and PBEsol and RPBE 3 to 4% too low. Over both H and heavier atoms, 45 isotope shifts were 4.6% off. Most of the measured lines were read in abstracts, reviews and tables, and no mode in a gap of the host's bands was among them.", "known_error": "No larger cell was tried in this host. In silicon, a cell of this size with this k-mesh mostly gave wavenumbers up to 3% lower than one of 216 sites, and another structure for H beside Pt or Ag. Harder PAW files at 950 eV changed 115 defects' modes by 0.5% on average and 7% at most. Moving every atom changed three defects' by at most 0.2%. A mode near a band's edge can count as local in one cell and not in another, and one can be missed if it's weakly localised, above all in a gap, or if it lies mostly on a displaced neighbour. Under 1,000 cm⁻¹ HSE06's values, which come from its forces, are now and then rough. ", "definitions": "A local mode here lies outside the perfect crystal's phonon bands (over 1% above their top, or in a gap and 2.5% clear of them), and has at least 30% of its kinetic energy on the light atoms and their neighbours. The defect's other atoms may have modes of their own, which are given apart, and only where they were calculated and lie over 2% above the bands. The point group is that of the atoms within about 3 Å of the defect, to 0.05 Å. Modes that it makes degenerate are given as one, at their mean, since the cell's shape and its k-points can split them, and can lower the point group too. Wavenumbers are harmonic unless they're called anharmonic, and are for each element's commonest isotope. Whether a mode shows in infrared absorption or Raman scattering isn't calculated. A light atom's force constants and own wavenumbers are with every other atom held, along its three principal axes, and aren't lines of a spectrum. Its quartiles are those of the wavenumbers among which its kinetic energy along that axis is shared once all atoms move. Inside the host's bands these are rough, since they rest mostly on the perfect crystal's force constants, and are no sharp lines. A small v is a vacancy.", "notes": ["The perfect host's force constants were calculated with the PAW file Ge_d_GW in place of Ge_d.", "PBEsol has no value for a mode that may mix strongly with others in that method, or that it found unstable."], "structure_in_r²SCAN": {"shape": "One H lies between the sites, with 1 B at 1.35 Å and 1 Si at 1.63 Å. One B lies 0.33 Å from a 4-fold site of Ge, with 1 H at 1.35 Å and 3 Si at 2.08 Å. Those two atoms are 1.35 Å apart.", "point_group": "C3v", "atoms_Å": {"H#1": "0.000 0.000 0.000", "B#2": "0.784 0.780 -0.781", "Si#3": "-0.936 -0.941 0.941", "Si#4": "1.875 -0.615 -1.871", "Si#5": "1.875 1.871 0.615", "Si#6": "-0.611 1.871 -1.871", "Ge#7": "-2.218 0.614 2.222", "Ge#8": "0.608 3.313 2.121", "Ge#9": "-2.116 3.313 -0.604", "Ge#10": "0.619 -2.222 2.222", "Ge#11": "-2.218 -2.222 -0.614"}, "largest_force_left_eV/Å": 0.007}, "electrons_in_r²SCAN": {"net_spin_μB": 0, "least_gap_within_one_spin_at_the_k_point_eV": 1.16, "energies_of_other_net_spins_above_it_unrelaxed_with_64_sites_and_one_k_point_eV": {"2 μB": 1.09}}, "top_of_the_host's_phonon_bands_in_r²SCAN": "416 cm⁻¹, from the force constants of a perfect cell of 216 sites.", "local_modes": [{"r²SCAN_wavenumber_cm⁻¹": 1875, "degeneracy": 1, "lies": "351% above the host's phonon bands", "motion": "H#1 moves to and fro between B#2 and Si#3, lengthening one distance as it shortens the other: an asymmetric stretch.", "shares_of_its_kinetic_energy": {"H#1": 0.98}, "moves_for_a_longest_of_1": {"H#1": "-0.58 -0.58 0.58"}, "changes_of_bonds_with_those_moves": {"H#1–B#2": 1.03, "H#1–Si#3": -1.01}, "direction_of_H#1's_move": "0° from a ⟨111⟩ direction", "isotopes_in_r²SCAN": [{"change": "D in place of H at H#1", "wavenumber_cm⁻¹": 1338, "shift_cm⁻¹": -536.9, "ratio_of_H's_to_D's": 1.401}], "anharmonic_in_r²SCAN": {"fundamental_cm⁻¹": "not given, as the stretch pulls on the neighbours too hard for one coordinate to describe it, which makes its harmonic value rough too", "change_in_B#2–H#1_in_Å_and_energy_in_eV": ["-0.348 1.155", "-0.174 0.218", "0.000 0.000", "0.174 0.192", "0.348 0.929"]}, "by_method_with_64_sites_and_one_k_point_cm⁻¹": {"r²SCAN": 1874, "HSE06": 1943, "PBEsol": 1887, "RPBE": 1900, "r²SCAN with harder PAW files at 950 eV": 1893}, "methods'_range_as_%_of_their_mean": 3.6}, {"r²SCAN_wavenumber_cm⁻¹": 636, "degeneracy": 2, "split_in_this_cell_into_cm⁻¹": [636, 636], "lies": "53% above the host's phonon bands", "shares_of_its_kinetic_energy": {"B#2": 0.8, "Si#4": 0.06, "Si#6": 0.06, "Si#5": 0.06}, "isotopes_in_r²SCAN": [{"change": "¹⁰B in place of ¹¹B at B#2", "wavenumber_cm⁻¹": 661, "shift_cm⁻¹": 24.9}], "by_method_with_64_sites_and_one_k_point_cm⁻¹": {"r²SCAN": 649, "HSE06": 659, "PBEsol": 652, "RPBE": 660, "r²SCAN with harder PAW files at 950 eV": 642}, "methods'_range_as_%_of_their_mean": 1.7}, {"r²SCAN_wavenumber_cm⁻¹": 532, "degeneracy": 1, "lies": "28% above the host's phonon bands", "shares_of_its_kinetic_energy": {"B#2": 0.77, "Si#3": 0.09, "Si#6": 0.04, "Si#4": 0.04, "Si#5": 0.04}, "moves_for_a_longest_of_1": {"H#1": "0.08 0.20 -0.18", "B#2": "0.57 0.58 -0.58", "Si#3": "-0.12 -0.12 0.12", "Si#4": "-0.10 0.00 0.10", "Si#5": "-0.10 -0.10 0.00", "Si#6": "0.00 -0.11 0.11"}, "changes_of_bonds_with_those_moves": {"H#1–B#2": 0.73, "H#1–Si#3": 0.48, "B#2–Si#4": -0.32, "B#2–Si#6": -0.33, "B#2–Si#5": -0.33}, "direction_of_B#2's_move": "0° from a ⟨111⟩ direction", "isotopes_in_r²SCAN": [{"change": "¹⁰B in place of ¹¹B at B#2", "wavenumber_cm⁻¹": 552, "shift_cm⁻¹": 20.1}], "by_method_with_64_sites_and_one_k_point_cm⁻¹": {"r²SCAN": 551, "HSE06": 559, "RPBE": 560, "r²SCAN with harder PAW files at 950 eV": 562}, "methods'_range_as_%_of_their_mean": 1.7}, {"r²SCAN_wavenumber_cm⁻¹": 463, "degeneracy": 2, "split_in_this_cell_into_cm⁻¹": [464, 463], "lies": "11% above the host's phonon bands", "motion": "H#1 moves across its bonds to B#2 and Si#3: a bend, or wag.", "shares_of_its_kinetic_energy": {"H#1": 0.8, "Si#4": 0.06, "Si#5": 0.06, "Si#6": 0.06}, "isotopes_in_r²SCAN": [{"change": "D in place of H at H#1", "no_value": "It then mixes with other modes, or no longer counts as local."}]}, {"r²SCAN_wavenumber_cm⁻¹": 282, "degeneracy": 2, "split_in_this_cell_into_cm⁻¹": [283, 282], "lies": "in the gap between the host's phonon bands, from 244 to 345 cm⁻¹", "shares_of_its_kinetic_energy": {"Si#5": 0.15, "Si#4": 0.15, "Si#6": 0.14, "B#2": 0.12, "Ge#8": 0.04, "Ge#9": 0.04, "H#1": 0.03}, "isotopes_in_r²SCAN": [{"change": "D in place of H at H#1", "wavenumber_cm⁻¹": 274, "shift_cm⁻¹": -8.5, "ratio_of_H's_to_D's": 1.031}, {"change": "¹⁰B in place of ¹¹B at B#2", "wavenumber_cm⁻¹": 284, "shift_cm⁻¹": 1.6}]}, {"r²SCAN_wavenumber_cm⁻¹": 274, "degeneracy": 1, "lies": "in the gap between the host's phonon bands, from 244 to 345 cm⁻¹", "shares_of_its_kinetic_energy": {"Si#3": 0.42, "B#2": 0.1, "Ge#11": 0.08, "Ge#7": 0.08, "Ge#10": 0.08, "Si#6": 0.02}, "moves_for_a_longest_of_1": {"H#1": "-0.34 -0.39 0.41", "B#2": "-0.42 -0.45 0.46", "Si#3": "-0.58 -0.58 0.58", "Si#4": "-0.13 0.02 0.14", "Si#5": "-0.12 -0.13 -0.01", "Si#6": "0.04 -0.15 0.15", "Ge#7": "0.17 -0.12 -0.17", "Ge#10": "-0.11 0.17 -0.17", "Ge#11": "0.17 0.17 0.12"}, "changes_of_bonds_with_those_moves": {"H#1–B#2": -0.11, "H#1–Si#3": 0.34}, "isotopes_in_r²SCAN": [{"change": "¹⁰B in place of ¹¹B at B#2", "wavenumber_cm⁻¹": 275, "shift_cm⁻¹": 1.2}, {"change": "³⁰Si in place of ²⁸Si at Si#3", "wavenumber_cm⁻¹": 270, "shift_cm⁻¹": -3.9}]}], "light_atoms_in_r²SCAN": [{"atom": "H#1", "neighbours_Å": {"B#2": 1.354, "Si#3": 1.627}, "angle_between_them_°": 180, "principal_axes": [{"axis": "-0.58 -0.58 0.58", "force_constant_eV/Å²": 12.8, "own_wavenumber_cm⁻¹": 1859, "quartiles_cm⁻¹": [1870, 1870, 1870]}, {"axis": "0.06 0.68 0.73", "force_constant_eV/Å²": 0.72, "own_wavenumber_cm⁻¹": 441, "quartiles_cm⁻¹": [460, 460, 460]}, {"axis": "-0.81 0.46 -0.36", "force_constant_eV/Å²": 0.72, "own_wavenumber_cm⁻¹": 440, "quartiles_cm⁻¹": [460, 460, 460]}], "harmonic_zero_point_energy_saved_by_D_meV": 49}, {"atom": "B#2", "neighbours_Å": {"H#1": 1.354, "Si#4": 2.08, "Si#6": 2.08, "Si#5": 2.08}, "principal_axes": [{"axis": "-0.01 0.71 0.70", "force_constant_eV/Å²": 13.6, "own_wavenumber_cm⁻¹": 581, "quartiles_cm⁻¹": [640, 640, 640]}, {"axis": "0.82 -0.40 0.41", "force_constant_eV/Å²": 13.6, "own_wavenumber_cm⁻¹": 580, "quartiles_cm⁻¹": [640, 640, 640]}, {"axis": "0.57 0.58 -0.58", "force_constant_eV/Å²": 11.1, "own_wavenumber_cm⁻¹": 524, "quartiles_cm⁻¹": [530, 530, 530]}]}], "bonds_by_method_with_64_sites_and_one_k_point_Å": {"H#1–B#2": {"r²SCAN": 1.351, "HSE06": 1.342, "PBEsol": 1.335, "RPBE": 1.334, "r²SCAN with harder PAW files at 950 eV": 1.342}}, "host_crystal": {"primitive_cell_Å": ["2.7734 -2.7734 0.0000", "-2.7734 0.0000 -2.7734", "2.7734 2.7734 0.0000"], "supercell_matrices": {"64 sites": [[2, 4, 2], [2, 0, 2], [2, 0, -2]]}}, "run_times": ["r²SCAN relaxation, force constants and local modes, in VASP, in the small cell, on a 2×2×2 k-mesh (65 atoms): 5,197 s on 32 vCPUs (AMD EPYC).", "r²SCAN relaxation and displacements, in VASP, in the small cell (65 atoms): 581 s on 16 vCPUs (AMD EPYC).", "HSE06 relaxation and displacements, in VASP, in the small cell (65 atoms): 1,373 s on 32 vCPUs (Intel Xeon).", "PBEsol relaxation and displacements, in VASP, in the small cell (65 atoms): 329 s on 16 vCPUs (Intel Xeon).", "RPBE relaxation and displacements, in VASP, in the small cell (65 atoms): 296 s on 16 vCPUs (AMD EPYC).", "r²SCAN relaxation and displacements, in VASP, in the small cell, with harder PAW files at 950 eV (65 atoms): 8,142 s on 16 vCPUs (Intel Xeon).", "r²SCAN single point at another spin, in VASP, in the small cell (65 atoms): 114 s on 16 vCPUs (Intel Xeon)."]}